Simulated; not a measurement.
{"film": "amorphous In–Ga oxide (In:Ga = 3:1)", "defect": "one H in an oxygen vacancy", "series": "Single H atoms in oxygen vacancies in amorphous In–Ga oxide (In:Ga = 3:1), from site to site", "method": "Plane-wave PAW DFT in our DFT code, at the one k-point (¼, ¼, ¼) and at the film's own fixed lattice. r²SCAN found the structures, with the middle of a smooth cutoff at 330 eV in the searches and then at 540 eV. HSE06, DD-PBE0 and HISS are single points at those structures, at 510 eV. DD-PBE0 has 1/ε∞ = 0.255 of exact exchange, by the film's calculated ε∞, and HISS is a double range-separated hybrid. An even number of electrons was relaxed without spin, and then tested for a lower magnetic state in r²SCAN, but in the hybrids only at saddles with a narrow gap. \"HSE06, relaxed\" is no single point, but has each structure converged again in HSE06. At each charge DFT relaxed starting structures about the site, and for a full shell that stayed there a learned potential proposed more. The lowest form at the site was taken, which needn't be the lowest in the cell. Where hops were searched, it then settled, step by step, into any lower minimum that it reaches with its electrons kept, either over less than 0.2 eV or, if that minimum is no hop away, by a way no higher than its lowest hop. Values are for the settled form unless they say otherwise. Only forms with the H on metal were searched, and a hydroxyl beside trapped electrons may lie lower. Further electrons count as the defect's if a metal within 4.2 Å of the H has a good share of them, so their trap may be a new bond beside it. Some starts at −1 moved metals or an O by 1 to 3 Å to make room for one, and how fast such a form arises is unknown. The learned potential followed up only the first round of those starts, and only where that gave a new or lower form. A hop moves an O or H by over 1.5 Å to another site, or changes what an H is bonded to. It keeps any trapped electrons at every minimum and saddle on its way, and in r²SCAN has a barrier back of at least 0.15 eV. Its barrier is r²SCAN's highest saddle over the start, with no zero-point energy or correction for images. Where it has several, those within 0.1 eV of that one were tested too, and some lower ones, as where its prefactor is large. Its rate adds the waiting time over any of them that lengthens the wait by a quarter or more in some method. An untested one may still be the slowest. A rate is along that one way, and counts no time in any minimum but the start. A hop's end may fall further. A single hop may be undone, so these aren't the activation energies of diffusion. Climbing-image nudged elastic bands (NEBs) ran towards the likeliest neighbouring minima. A saddle was sought at each hump, and any that converged was relaxed down both sides, until saddles, or NEBs with no hump, joined the two ends, or a few rounds had run. The lowest hops found are given, with each sort of end in turn. Rates are from harmonic transition-state theory with quantum modes and no thermal expansion, times Skodje and Truhlar's tunnelling factor for a parabolic barrier. A prefactor is one saddle's rate divided by exp(−barrier/kT), so it includes the zero-point energy, which the barrier leaves out. Every method's rate has r²SCAN's prefactor, in which any other mode within 15 cm⁻¹ of zero counts as 15. The modes are the whole cell's, at the lower cutoff. Structures and charges are r²SCAN's. In, Ga and Zn count as bonded to O within 2.65, 2.35 and 2.5 Å, and to H within 2.45, 2.2 and 2.25. A bond to O is broken or made if it passes that by 0.15 Å on both sides. Coordinates are in Å from the O, the vacant site, the H or the middle of two H.", "film's_making": "The film is modelled by 8 cubic, periodic and stoichiometric cells of 180 atoms, with no surface and no hydrogen of their own. A learned potential cooled each from a melt, at 10 K/ps from 1,900 to 700 K, at no pressure. r²SCAN relaxed the cells to zero pressure, though a cube keeps a shear stress of about 1 GPa, and aged them: it put a vacancy (neutral, and +2) or a proton at each O, or a hydride beside each metal atom, relaxed, undid that and relaxed again, and kept any form that was over 0.04 eV lower with no O–O or metal–metal bond. A wider search can still find lower ones. A sputtered or ALD film isn't made so, and its structure may differ.", "known_errors": "At 34 sites r²SCAN's search was repeated with twice the effort and another seed. Of their 50 lowest barriers, 37 stayed within 0.05 eV. The rest moved by a median of 24%, and three several-fold, mostly as the defect began in another form. At the full cutoff and with opposite finite differences, 12 hops' r²SCAN prefactors moved by 0.08 of a decade (root mean square; 20%), but the harmonic approximation itself wasn't tested. Converged again in cells eight times as large, in r²SCAN at the lower cutoff, 61 barriers moved by 0.10 eV (root mean square; 12% of their mean), and most where the defect rearranges the film widely. Nine more had saddles whose filled level lay over r²SCAN's conduction edge or within 0.3 eV of it, and at least four of those ionised. Even with their electrons kept at the defect, the nine fell by 25% on average (17% in HSE06 at those structures), and two by over 75%. At the same structures, 31 r²SCAN barriers differed in VASP by 0.05 eV (root mean square; 6%). Against the RPA at the same structures, 36 barriers of defects with H were on average 12% lower in r²SCAN, and 7 to 8% in HSE06 and DD-PBE0, while HISS's scattered by 12%. For 24 of bare vacancies, the root mean square difference was 5% in HSE06 and DD-PBE0, 10% in r²SCAN and 14% in HISS.", "lab_check": "We found no measured barrier or rate that is known to be this defect's, so these values are unchecked. Models of films' anneals and transistors' drift that were built on like calculations have missed their tests against measurements.", "cell": {"atoms": "In54 Ga18 O108", "side_Å": 13.25, "film's_density_g/cm³": 6.51}, "site": "cell 8, site 176 (In4), an O that was chosen at random, apart from its cell's others", "charges": [{"charge": "+1", "start": {"vacant_O_site_in_the_perfect_film": {"its_metals_(and_how_many_O_each_has)": "In at 2.13 Å (6 O), In at 2.21 Å (6 O), In at 2.31 Å (6 O), In at 2.64 Å (7 O)", "Bader_charge_e": -1.32, "electron's_potential_energy_over_the_mean_at_O_eV": 0.54}, "hydrogen_is": "H on metal", "hydrogen": [{"nearest_O_Å": 2.779, "its_metals": "In at 1.94 Å (5 O), In at 2.21 Å (5 O)", "Bader_charge_e": -0.5}]}, "search": "36 relaxations at neighbouring places, 13 NEBs and 14 saddles", "ionising": "It can give electrons to the conduction band, as it becomes a hydroxyl. In r²SCAN the lowest such way found has its top 1.14 eV over the start. That is only an upper bound, and has no rate, since the band lies well over its true edge at this k-point. That way is lower than any hop that was found at this charge, so in r²SCAN it would probably ionise first.", "hops": [{"hop": "H moves among the metals", "saddles_on_the_way": 1, "H_moves_Å": [2.84], "film's_change": {"furthest_move": "O by 0.87 Å", "move_over_0.5_Å": "3 O"}, "saddle": {"its_unstable_mode_moves_most": "H", "hydrogen": [{"nearest_O_Å": 2.347, "its_metals": "In at 1.97 Å (5 O), In at 2.36 Å (4 O)", "Bader_charge_e": -0.45}], "atoms_within_3.5_Å_of_the_moving_H_xyz": "H 0.00 0.00 0.00; In 1.74 0.87 -0.30; O -0.45 -2.03 1.09; In -1.29 -1.80 -0.81; O 1.12 0.06 -2.22; In -0.81 1.12 -2.16; O 0.34 2.46 -0.83; O 2.59 -0.52 1.01; O -2.47 1.17 -0.73; O -1.76 0.76 2.44; In -0.54 -0.70 2.99; In 1.75 -2.36 1.15; O -1.90 -0.69 -2.53", "imaginary_wavenumber_cm⁻¹": 296}, "end": {"hydrogen_is": "H on metal", "hydrogen": [{"nearest_O_Å": 2.406, "its_metals": "In at 1.82 Å (4 O), In at 2.08 Å (6 O)", "Bader_charge_e": -0.42}]}, "end_over_the_start_eV": {"r²SCAN": 1.5, "HSE06": 1.42, "DD-PBE0": 1.42, "HISS": 1.4, "HSE06, relaxed": 1.41}, "barrier_eV": {"r²SCAN": 1.76, "HSE06": 1.7, "DD-PBE0": 1.71, "HISS": 1.7, "HSE06, relaxed": 1.7}, "barrier's_range_across_methods": {"eV": 0.06, "percent_of_their_mean": 4}, "zero-point_change_eV": -0.01, "rates": {"100 °C": {"prefactor_THz": 35.0, "log10_of_the_rate_per_second": {"r²SCAN": -10.2, "HSE06": -9.5, "DD-PBE0": -9.5, "HISS": -9.5, "HSE06, relaxed": -9.4}, "range_in_decades": 0.9, "H's_rate_over_D's": 1.3}, "250 °C": {"prefactor_THz": 38.0, "log10_of_the_rate_per_second": {"r²SCAN": -3.4, "HSE06": -2.8, "DD-PBE0": -2.9, "HISS": -2.8, "HSE06, relaxed": -2.8}, "range_in_decades": 0.6, "H's_rate_over_D's": 1.2}, "400 °C": {"prefactor_THz": 39.0, "log10_of_the_rate_per_second": {"r²SCAN": 0.4, "HSE06": 0.8, "DD-PBE0": 0.8, "HISS": 0.8, "HSE06, relaxed": 0.9}, "range_in_decades": 0.5, "H's_rate_over_D's": 1.2}}}, {"hop": "from H on metal to a hydroxyl", "saddles_on_the_way": 1, "H_moves_Å": [3.32], "film's_change": {"furthest_move": "In by 0.96 Å", "move_over_0.5_Å": "2 In and 2 Ga", "bonds_broken": "2 In–O and 2 Ga–O", "bonds_made": "1 In–O and 2 Ga–O"}, "saddle": {"its_unstable_mode_moves_most": "H", "hydrogen": [{"nearest_O_Å": 1.369, "next_O_Å": 2.58, "between_those_O_Å": 2.95, "nearest_O's_metals": "In at 2.06 Å (5 O), In at 2.09 Å (5 O), In at 2.22 Å (6 O)", "its_metals": "In at 1.77 Å (4 O), In at 2.24 Å (6 O), In at 2.26 Å (5 O)", "Bader_charge_e": -0.02}], "atoms_within_3.5_Å_of_the_moving_H_xyz": "H 0.00 0.00 0.00; O -0.46 0.20 1.27; In -0.44 -1.03 -1.37; In -1.32 1.81 0.02; In 1.55 0.52 1.56; O -2.41 -0.16 -0.91; O 0.81 2.44 0.56; O 2.91 0.63 0.05; O 0.82 -2.78 -0.74; O -1.81 -2.51 0.21; In -1.84 0.15 2.84; O 2.05 -1.34 2.37; In 2.27 2.46 -0.95", "imaginary_wavenumber_cm⁻¹": 1217}, "end": {"hydrogen_is": "a hydroxyl", "hydrogen": [{"nearest_O_Å": 0.991, "next_O_Å": 1.84, "between_those_O_Å": 2.77, "nearest_O's_metals": "In at 2.12 Å (5 O), In at 2.21 Å (5 O), In at 2.46 Å (6 O)", "Bader_charge_e": 0.62}], "trapped_electrons": {"of_the_highest_filled_level": "In with 3 O has 34% (and gains 1.01 e)"}}, "end_over_the_start_eV": {"r²SCAN": 0.11, "HSE06": 0.02, "DD-PBE0": 0.03, "HISS": 0.23, "HSE06, relaxed": 0.03}, "barrier_eV": {"r²SCAN": 2.01, "HSE06": 2.06, "DD-PBE0": 2.09, "HISS": 2.35, "HSE06, relaxed": 2.04}, "barrier's_range_across_methods": {"eV": 0.34, "percent_of_their_mean": 16}, "zero-point_change_eV": -0.04, "rates": {"100 °C": {"prefactor_THz": 2400.0, "log10_of_the_rate_per_second": {"r²SCAN": -11.8, "HSE06": -12.4, "DD-PBE0": -12.8, "HISS": -16.4, "HSE06, relaxed": -12.2}, "range_in_decades": 4.6, "H's_rate_over_D's": 2.3}, "250 °C": {"prefactor_THz": 1300.0, "log10_of_the_rate_per_second": {"r²SCAN": -4.3, "HSE06": -4.7, "DD-PBE0": -5.0, "HISS": -7.6, "HSE06, relaxed": -4.6}, "range_in_decades": 3.3, "H's_rate_over_D's": 1.6}, "400 °C": {"prefactor_THz": 1000.0, "log10_of_the_rate_per_second": {"r²SCAN": 0.0, "HSE06": -0.4, "DD-PBE0": -0.6, "HISS": -2.6, "HSE06, relaxed": -0.3}, "range_in_decades": 2.6, "H's_rate_over_D's": 1.5}}, "notes": ["Its prefactor is unusually large, as the modes are much softer at the saddle. The harmonic rate may be too high."]}]}], "note_on_the_runs": "A run of rough relaxations has up to four, with the time of all and the steps of the longest.", "run_times": ["rough r²SCAN relaxations of a search, in our DFT code, 9 runs (180 atoms): 341 to 457 s each on 8 vCPUs (AMD EPYC, Intel Xeon).", "rough r²SCAN bands, with their saddles and descents, in our DFT code, 13 runs (180 atoms): 226 to 1,236 s each on 8 vCPUs (AMD EPYC, Intel Xeon).", "r²SCAN saddle search and single point, in our DFT code, 3 runs (180 atoms): 239 to 846 s each on 8 vCPUs (AMD EPYC, Intel Xeon).", "single points in HSE06, DD-PBE0, HISS, with the search for lower states, in our DFT code (180 atoms): 663 s on 16 vCPUs (AMD EPYC).", "HSE06 saddle search and single point, in our DFT code, 2 runs (180 atoms): 34 to 35 s each on one H100.", "r²SCAN relaxation and single point, in our DFT code, 2 runs (180 atoms): 170 to 543 s each on 8 vCPUs (AMD EPYC, Intel Xeon).", "single points in HSE06, DD-PBE0, HISS, with the search for lower states, in our DFT code, 3 runs (180 atoms): 51 to 104 s each on one H100.", "HSE06 relaxation and single point, in our DFT code, 2 runs (180 atoms): 22 to 30 s each on one H100.", "the whole cell's rough r²SCAN force constants, by finite differences, in our DFT code, 3 runs (180 atoms): 205 to 231 s each on one H100."]}